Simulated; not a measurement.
{"subject": "Diffusion of the Si vacancy along the coincidence interface of Si-terminated NiSi2(111) with O-terminated α-quartz SiO2(0001)", "series": ["Vacancies, alone or with a guest, diffusing along the coincidence interface of Si-terminated NiSi2(111) with O-terminated α-quartz SiO2(0001), in which the moving element changes", "Diffusion of the Si vacancy along interfaces of NiSi2 (fluorite), in which the liner or cap changes"], "method": "Plane-wave PAW r²SCAN, at a cutoff of 540 eV, with no spin–orbit coupling, zero-point energy, tunnelling or entropy. The periodic cell has 179 sites and one defect, 10.1 Å from its images. Its size is fixed, as are the atoms at its second interface, 16.6 Å away through the NiSi2 and 10.9 Å on the other side. The perfect crystal's cell has 96 sites, and meshes that are about as dense. A learned potential proposed the defect's forms and the hops between them, some of several atoms at once, from 4.5 Å into the NiSi2, where heights are negative, to 1.0 Å beyond the interface. Any Si site of the SiO2 in that zone counted as the wire's do. An optimiser of ours then relaxed on r²SCAN's forces the forms that might be lowest, and the forms and saddles of the lowest routes, aiming at 0.03 eV/Å, on 4 k-points and with a Gaussian smearing of 0.25 eV. Those runs had no spin. For some lesser hop it found only a path that stays under the route's top, and no saddle. Hops in which atoms pass from site to site in a ring round the cell, or that take an antisite about half its width from the rest of the defect, were left out. Each relaxed hop was traced from end to end, in steps that move no atom by more than about 1 Å, so a short one may have no points but its ends and its top. No frequencies were calculated. Each energy is a single point on 24 k-points, with a search for lower electronic states, extrapolated from a smearing of 0.15 eV. There the program solves a few k-points and interpolates to the rest, and the search's trials take a coarser mesh. The other methods are such single points on r²SCAN's deciding structures, on 24 k-points, scaled to their own volume of NiSi2: PBEsol (510 eV, lengths × 1.0007) and RPBE (510 eV, lengths × 1.0174). Lengths, charges and moments are r²SCAN's. A route is a chain of hops that carries the defect on without end, at least partly along the named direction, and its migration barrier is its highest point over that defect's lowest form. Either element could hop into the vacancy, making antisites near it (up to three in the search's starts), so the defect is any such group that lacks one Si atom, and it travels whole. Routes that need a second vacancy are left out. The clean interface has the crystal's composition, and a strongly bound defect may mean that a real one doesn't. Each migration barrier counts from the lowest state in its own cell, so where the interface binds the mover it can have a higher one than the crystal and still carry more.", "known_errors": "In random cases without a gap, a second search, twice as hard and on another potential, changed the easiest direction's value by 0.03 eV on average (2% of the mean value), and by over 0.1 eV in 4 of 32, and the other direction's by 0.02 eV on average (1% of the mean value), and by over 0.1 eV in 3 of 32. In tests, mostly of metals' grain boundaries, a new search in a cell of about twice the area changed the easiest direction's value by 0.15 eV on average (8% of the mean value), and by over 0.1 eV in 7 of 12, and the other direction's by 0.13 eV on average (6% of the mean value), and by over 0.1 eV in 3 of 11. One ordered boundary or interface at 0 K isn't a real one, which is more disordered and has many routes. ", "lab_check": "This sort missed its lab check, of activation energies along wires' interfaces. Differences between liners or caps were off by 0.39 eV, or 128% of their measured size. Real liners and caps are often amorphous, and ours are crystals.", "clean_interface": {"method": "r²SCAN", "surface_cells_of_wire_and_partner": [7, 4], "angle_between_their_shortest_lattice_vectors_deg": 19.1, "wire_strain_percent": 0, "partner_principal_strains_percent": [2.4, 2.4], "wire_thickness_A": 16.6, "partner_thickness_A": 10.9, "wire_atoms_in_a_full_layer": 21, "wire_atoms_added_at_the_interface": 6, "wires_outer_layers": [{"atoms": 27, "spacing_from_the_partners_first_layer_A": 3.17}], "pairs_across_the_interface": {"Ni-O": {"shortest_A": 3.16}, "Ni-Si": {"shortest_A": 3.82}, "Si-O": {"shortest_A": 1.61, "within_2.12_A": {"pairs_per_nm2": 9.1, "mean_A": 1.64}}, "Si-Si": {"shortest_A": 3.04}}, "a_layer_of_the_wire": "It has 3 planes, over which its values are means. The outermost plane is 1.77 Å from the partner's first layer.", "work_of_separation_J_m2": 5.64, "parted_face": "The faces keep the interface's own arrangement or number of atoms, so they aren't both perfect.", "work_of_adhesion_against_a_perfect_face_J_m2": 4.92, "work_of_parting_one_layer_within_the_wire_J_m2": 2.64, "bonds_that_the_partners_bare_face_formed_A": {"O-O": [1.61, 1.61, 1.61, 1.62]}, "partner": "Every layer of it has distorted, by 0.22 to 0.83 Å.", "found_by": "learned potentials' searches over translations and the number of the wire's formula units, with the lowest forms relaxed in r²SCAN. The orientation and termination were chosen, and the interface was kept sharp.", "antisites": "The clean interface already has Ni on a site of the crystal's Si (4.9 Å from the plane). Sites here are named by their atoms in the clean cell. So a guest or vacancy in such an atom's place is really on the other sublattice, and its binding includes that antisite's removal, while the other element in its place restores the crystal's order."}, "doubts": ["Some of these results are doubtful; see the notes after them."], "in_the_perfect_crystal": [{"defect": "the Si vacancy", "searched": {"PET-MAD": {"starts": 70, "forms": 37, "paths": 24}, "r²SCAN": {"forms": 8, "paths": 1, "further_tops_looked_at": 1}}, "forms": [{"form": "A", "emptiest_Si_site_before_it_was_emptied": {"neighbours_A": {"Ni": [2.33, 2.33, 2.33, 2.33], "Si": [2.69, 2.69, 2.69, 2.69, 2.69, 2.69]}, "next_atom_beyond_those_A": 3.81, "Voronoi_volume_A3": 14.0}, "nearest_atom_to_that_site_now_A": 2.43, "over_the_lowest_form_eV": {"r²SCAN": 0.0}}, {"form": "B", "antisites": ["Ni on Si, 2.3 Å from the empty site"], "element_of_the_empty_site": "Ni", "emptiest_Ni_site_before_it_was_emptied": {"neighbours_A": {"Si": [2.33, 2.33, 2.33, 2.33, 2.33, 2.33, 2.33, 2.33]}, "next_atom_beyond_those_A": 3.81, "Voronoi_volume_A3": 11.0}, "nearest_atom_to_that_site_now_A": 2.1, "over_the_lowest_form_eV": {"r²SCAN": 0.95}}, {"form": "C", "antisites": ["Ni on Si, 4.7 Å from the empty site", "Si on Ni, 2.3 Å from the empty site"], "element_of_the_empty_site": "Si", "emptiest_Si_site_before_it_was_emptied": {"neighbours_A": {"Ni": [2.33, 2.33, 2.33, 2.33], "Si": [2.69, 2.69, 2.69, 2.69, 2.69, 2.69]}, "next_atom_beyond_those_A": 3.81, "Voronoi_volume_A3": 14.0}, "nearest_atom_to_that_site_now_A": 2.1, "over_the_lowest_form_eV": {"r²SCAN": 1.11}}, {"form": "D", "antisites": ["Ni on Si, 3.8 Å from the empty site", "Si on Ni, 2.3 Å from the empty site"], "element_of_the_empty_site": "Si", "emptiest_Si_site_before_it_was_emptied": {"neighbours_A": {"Ni": [2.33, 2.33, 2.33, 2.33], "Si": [2.69, 2.69, 2.69, 2.69, 2.69, 2.69]}, "next_atom_beyond_those_A": 3.81, "Voronoi_volume_A3": 14.0}, "nearest_atom_to_that_site_now_A": 2.18, "over_the_lowest_form_eV": {"r²SCAN": 1.44}}, {"form": "E", "antisites": ["Ni on Si, 4.5 Å from the empty site"], "element_of_the_empty_site": "Ni", "emptiest_Ni_site_before_it_was_emptied": {"neighbours_A": {"Si": [2.33, 2.33, 2.33, 2.33, 2.33, 2.33, 2.33, 2.33]}, "next_atom_beyond_those_A": 3.81, "Voronoi_volume_A3": 11.0}, "nearest_atom_to_that_site_now_A": 2.18, "over_the_lowest_form_eV": {"r²SCAN": 1.55}}, {"form": "F", "antisites": ["Ni on Si, 2.7 Å from the empty site", "Si on Ni, 2.3 Å from the empty site"], "element_of_the_empty_site": "Si", "emptiest_Si_site_before_it_was_emptied": {"neighbours_A": {"Ni": [2.33, 2.33, 2.33, 2.33], "Si": [2.69, 2.69, 2.69, 2.69, 2.69, 2.69]}, "next_atom_beyond_those_A": 3.81, "Voronoi_volume_A3": 14.0}, "nearest_atom_to_that_site_now_A": 1.91, "over_the_lowest_form_eV": {"r²SCAN": 1.82}}, {"form": "G", "antisites": ["Ni on Si, 4.7 Å from the empty site", "Si on Ni, 2.3 Å from the empty site"], "element_of_the_empty_site": "Si", "emptiest_Si_site_before_it_was_emptied": {"neighbours_A": {"Ni": [2.33, 2.33, 2.33, 2.33], "Si": [2.69, 2.69, 2.69, 2.69, 2.69, 2.69]}, "next_atom_beyond_those_A": 3.81, "Voronoi_volume_A3": 14.0}, "nearest_atom_to_that_site_now_A": 2.2, "over_the_lowest_form_eV": {"r²SCAN": 1.86}}, {"form": "H", "antisites": ["Ni on Si, 4.7 Å from the empty site", "Si on Ni, 4.5 Å from the empty site"], "element_of_the_empty_site": "Si", "emptiest_Si_site_before_it_was_emptied": {"neighbours_A": {"Ni": [2.33, 2.33, 2.33, 2.33], "Si": [2.69, 2.69, 2.69, 2.69, 2.69, 2.69]}, "next_atom_beyond_those_A": 3.81, "Voronoi_volume_A3": 14.0}, "nearest_atom_to_that_site_now_A": 2.42, "over_the_lowest_form_eV": {"r²SCAN": 1.96}}], "main_hops": [{"hop": 1, "between_forms": ["A", "A"], "atoms_that_move_A": [["Si", 2.49]], "Si_at_the_top": {"neighbours_A": {"Ni": [2.12, 2.12]}, "next_atom_beyond_those_A": 2.82, "Voronoi_volume_A3": 17.5, "Bader_charge_e": 0.7}, "top_over_its_two_ends_eV": {"r²SCAN": [1.38, 1.38]}, "top_over_the_lowest_form_eV": {"r²SCAN": 1.38}}], "lowest_route_in_any_direction": {"hops_in_a_repeat": 2, "repeat_A": 3.8, "highest_hop": 1, "migration_barrier_eV": {"r²SCAN": 1.38, "PBEsol": 1.25, "RPBE": 1.2}}}], "at_the_interface": [{"defect": "the Si vacancy", "searched": {"PET-MAD": {"starts": 801, "forms": 311, "paths": 357}, "r²SCAN": {"forms": 16, "paths": 8, "further_tops_looked_at": 11}}, "forms": [{"form": "A", "antisites": ["Ni on Si, 4.3 Å from the empty site"], "atoms_between_sites": ["Si", "Si"], "element_of_the_empty_site": "Ni", "emptiest_Ni_site_before_it_was_emptied": {"height_A": -1.3, "neighbours_A": {"Si": [2.24, 2.25, 2.3, 2.38, 2.43, 2.53], "Ni": [2.52, 2.63, 2.72]}, "next_atom_beyond_those_A": 3.16, "Voronoi_volume_A3": 13.1}, "nearest_atom_to_that_site_now_A": 2.28, "host_atoms_well_off_their_sites": 2, "over_the_lowest_form_eV": {"r²SCAN": 0.0}}, {"form": "B", "emptiest_Si_site_before_it_was_emptied": {"height_A": -2.08, "neighbours_A": {"Ni": [2.25, 2.3, 2.32, 2.36], "Si": [2.59, 2.66, 2.71, 2.81]}, "next_atom_beyond_those_A": 3.28, "Voronoi_volume_A3": 15.9}, "nearest_atom_to_that_site_now_A": 2.24, "host_atoms_well_off_their_sites": 4, "over_the_lowest_form_eV": {"r²SCAN": 0.09}}, {"form": "C", "antisites": ["Ni on Si, 4.6 Å from the empty site"], "atoms_between_sites": ["Si"], "element_of_the_empty_site": "Ni", "emptiest_Ni_site_before_it_was_emptied": {"height_A": -1.3, "neighbours_A": {"Si": [2.24, 2.25, 2.3, 2.38, 2.43, 2.53], "Ni": [2.52, 2.63, 2.72]}, "next_atom_beyond_those_A": 3.16, "Voronoi_volume_A3": 13.1}, "nearest_atom_to_that_site_now_A": 2.13, "host_atoms_well_off_their_sites": 1, "over_the_lowest_form_eV": {"r²SCAN": 0.11}}, {"form": "D", "emptiest_Si_site_before_it_was_emptied": {"height_A": -2.08, "neighbours_A": {"Ni": [2.25, 2.3, 2.32, 2.36], "Si": [2.59, 2.66, 2.71, 2.81]}, "next_atom_beyond_those_A": 3.28, "Voronoi_volume_A3": 15.9}, "nearest_atom_to_that_site_now_A": 2.28, "host_atoms_well_off_their_sites": 4, "over_the_lowest_form_eV": {"r²SCAN": 0.13}}, {"form": "E", "antisites": ["Ni on Si, 4.3 Å from the empty site"], "atoms_between_sites": ["O", "O", "O", "O", "O", "Si"], "element_of_the_empty_site": "Ni", "emptiest_Ni_site_before_it_was_emptied": {"height_A": -1.3, "neighbours_A": {"Si": [2.24, 2.25, 2.3, 2.38, 2.43, 2.53], "Ni": [2.52, 2.63, 2.72]}, "next_atom_beyond_those_A": 3.16, "Voronoi_volume_A3": 13.1}, "nearest_atom_to_that_site_now_A": 2.23, "host_atoms_well_off_their_sites": 5, "over_the_lowest_form_eV": {"r²SCAN": 0.16}}, {"form": "F", "antisites": ["Ni on Si, 4.3 Å from the empty site"], "atoms_between_sites": ["Si"], "element_of_the_empty_site": "Ni", "emptiest_Ni_site_before_it_was_emptied": {"height_A": -1.3, "neighbours_A": {"Si": [2.24, 2.25, 2.3, 2.38, 2.43, 2.53], "Ni": [2.52, 2.63, 2.72]}, "next_atom_beyond_those_A": 3.16, "Voronoi_volume_A3": 13.1}, "nearest_atom_to_that_site_now_A": 2.18, "host_atoms_well_off_their_sites": 1, "over_the_lowest_form_eV": {"r²SCAN": 0.29}}, {"form": "G", "emptiest_Si_site_before_it_was_emptied": {"height_A": -2.08, "neighbours_A": {"Ni": [2.24, 2.29, 2.3], "Si": [2.61, 2.63, 2.67]}, "next_atom_beyond_those_A": 3.29, "Voronoi_volume_A3": 21.5}, "nearest_atom_to_that_site_now_A": 2.27, "host_atoms_well_off_their_sites": 4, "over_the_lowest_form_eV": {"r²SCAN": 0.35}}, {"form": "H", "emptiest_Si_site_before_it_was_emptied": {"height_A": -2.08, "neighbours_A": {"Ni": [2.24, 2.29, 2.3], "Si": [2.61, 2.63, 2.67]}, "next_atom_beyond_those_A": 3.29, "Voronoi_volume_A3": 21.5}, "nearest_atom_to_that_site_now_A": 2.2, "over_the_lowest_form_eV": {"r²SCAN": 0.4}}, {"form": "I", "emptiest_Si_site_before_it_was_emptied": {"height_A": -2.2, "neighbours_A": {"Ni": [2.31, 2.32, 2.35], "Si": [2.38, 2.62, 2.65, 2.66]}, "next_atom_beyond_those_A": 3.49, "Voronoi_volume_A3": 17.2}, "nearest_atom_to_that_site_now_A": 2.29, "over_the_lowest_form_eV": {"r²SCAN": 0.45}}, {"form": "J", "emptiest_Si_site_before_it_was_emptied": {"height_A": -2.2, "neighbours_A": {"Ni": [2.31, 2.32, 2.35], "Si": [2.38, 2.62, 2.65, 2.66]}, "next_atom_beyond_those_A": 3.49, "Voronoi_volume_A3": 17.2}, "nearest_atom_to_that_site_now_A": 2.28, "host_atoms_well_off_their_sites": 4, "over_the_lowest_form_eV": {"r²SCAN": 0.47}}, {"form": "K", "emptiest_Si_site_before_it_was_emptied": {"height_A": -3.62, "neighbours_A": {"Ni": [2.3, 2.34, 2.34, 2.34], "Si": [2.52, 2.62, 2.63, 2.65, 2.71, 2.74]}, "next_atom_beyond_those_A": 3.73, "Voronoi_volume_A3": 13.5}, "nearest_atom_to_that_site_now_A": 2.26, "over_the_lowest_form_eV": {"r²SCAN": 0.57}}, {"form": "L", "emptiest_Si_site_before_it_was_emptied": {"height_A": -3.59, "neighbours_A": {"Ni": [2.29, 2.31, 2.35, 2.36], "Si": [2.55, 2.59, 2.65, 2.66, 2.72, 2.78]}, "next_atom_beyond_those_A": 3.74, "Voronoi_volume_A3": 13.6}, "nearest_atom_to_that_site_now_A": 2.3, "host_atoms_well_off_their_sites": 4, "over_the_lowest_form_eV": {"r²SCAN": 0.9}}, {"form": "M", "emptiest_Si_site_before_it_was_emptied": {"height_A": -3.6, "neighbours_A": {"Ni": [2.35, 2.35, 2.39, 2.41, 2.41], "Si": [2.61, 2.66, 2.75, 2.77, 2.92]}, "next_atom_beyond_those_A": 3.49, "Voronoi_volume_A3": 14.0}, "nearest_atom_to_that_site_now_A": 2.32, "host_atoms_well_off_their_sites": 4, "over_the_lowest_form_eV": {"r²SCAN": 1.23}}], "main_hops": [{"hop": 1, "between_forms": ["L", "J"], "atoms_that_move_A": [["Si", 2.47]], "Si_at_the_top": {"height_A": -2.56, "neighbours_A": {"Ni": [2.15, 2.18]}, "next_atom_beyond_those_A": 2.48, "Voronoi_volume_A3": 17.6, "Bader_charge_e": 0.48}, "top_over_its_two_ends_eV": {"r²SCAN": [0.48, 0.91]}, "top_over_the_lowest_form_eV": {"r²SCAN": 1.38}}, {"hop": 2, "between_forms": ["B", "M"], "atoms_that_move_A": [["Si", 2.52]], "Si_at_the_top": {"height_A": -2.86, "neighbours_A": {"Ni": [2.19, 2.21]}, "next_atom_beyond_those_A": 2.44, "Voronoi_volume_A3": 17.2, "Bader_charge_e": 0.45}, "top_over_its_two_ends_eV": {"r²SCAN": [1.33, 0.19]}, "top_over_the_lowest_form_eV": {"r²SCAN": 1.42}}, {"hop": 3, "between_forms": ["M", "G"], "atoms_that_move_A": [["Si", 2.43]], "Si_at_the_top": {"height_A": -3.02, "neighbours_A": {"Ni": [2.15, 2.18]}, "next_atom_beyond_those_A": 2.47, "Voronoi_volume_A3": 19.2, "Bader_charge_e": 0.55}, "top_over_its_two_ends_eV": {"r²SCAN": [0.21, 1.09]}, "top_over_the_lowest_form_eV": {"r²SCAN": 1.44}}, {"hop": 4, "between_forms": ["K", "I"], "atoms_that_move_A": [["Si", 2.39]], "Si_at_the_top": {"height_A": -2.54, "neighbours_A": {"Ni": [2.13, 2.15]}, "next_atom_beyond_those_A": 2.65, "Voronoi_volume_A3": 20.0, "Bader_charge_e": 0.63}, "top_over_its_two_ends_eV": {"r²SCAN": [0.9, 1.02]}, "top_over_the_lowest_form_eV": {"r²SCAN": 1.47}}], "lowest_route_along_[-101]": {"highest_hop": 4, "migration_barrier_eV": {"r²SCAN": 1.47, "PBEsol": 1.48, "RPBE": 1.51}}, "lowest_route_along_[1-21]": {"highest_hop": 4, "migration_barrier_eV": {"r²SCAN": 1.47, "PBEsol": 1.48, "RPBE": 1.51}}}], "result": {"in the perfect crystal": {"migration_barrier_eV": {"r²SCAN": 1.38, "PBEsol": 1.25, "RPBE": 1.2}}, "along [-101]": {"migration_barrier_eV": {"r²SCAN": 1.47, "PBEsol": 1.48, "RPBE": 1.51}}, "along [1-21]": {"migration_barrier_eV": {"r²SCAN": 1.47, "PBEsol": 1.48, "RPBE": 1.51}}, "segregation_energy_eV_negative_if_bound": {"r²SCAN": 0.51, "PBEsol": 0.15, "RPBE": -0.14}, "easiest_top_over_the_lowest_state_in_the_perfect_crystal_eV": {"r²SCAN": 1.98, "PBEsol": 1.62, "RPBE": 1.37}, "easiest_direction_less_the_perfect_crystal_eV": {"r²SCAN": 0.09, "PBEsol": 0.23, "RPBE": 0.31}, "agreement": "The methods agree on the sign. In r²SCAN, PBEsol and RPBE the migration barrier is higher along the interface. They span 0.22 eV, or 71% of the largest.", "with_the_segregation_energy_counted": {"about": "That difference plus the segregation energy is the change in the activation energy of the flux that this defect carries, while it's dilute and in equilibrium with the perfect crystal. A strongly bound one soon fills its sites, and then gains less. Another defect may carry more.", "easiest_direction_less_the_perfect_crystal_eV": {"r²SCAN": 0.6, "PBEsol": 0.37, "RPBE": 0.17}, "agreement": "The methods agree on the sign. In r²SCAN, PBEsol and RPBE that flux has a higher activation energy along the interface. They span 0.43 eV, or 72% of the largest."}, "log10_rates": {"about": "The common logarithm of (kT/h) exp(−E/kT), per second, with that migration barrier as E. The prefactor is assumed, and entropies and correlation are left out, so it may be off by a few powers of ten. It's for a defect that is already there.", "at_100_C": {"easiest direction": {"r²SCAN": -7.0, "PBEsol": -7.1, "RPBE": -7.5, "spread": 0.5}, "perfect crystal": {"r²SCAN": -5.7, "PBEsol": -4.0, "RPBE": -3.3, "spread": 2.4}}, "at_400_C": {"easiest direction": {"r²SCAN": 2.1, "PBEsol": 2.1, "RPBE": 1.8, "spread": 0.3}, "perfect crystal": {"r²SCAN": 2.8, "PBEsol": 3.8, "RPBE": 4.2, "spread": 1.4}}}}, "structures": {"of": "the Si vacancy, at the interface, relaxed in r²SCAN", "cell_A": [[9.52, 3.2978, 0.0], [-7.616, 6.5957, 0.0], [-0.1953, -0.3357, 27.5296]], "interface_at_z_A": 13.76, "symbols": "Ni Ni Ni Ni Ni Ni Ni O O O O O O O O Si Si Si Si Si Si Si Si Si Si Si Si Si Si Si Si Si Si Ni Ni Ni Ni Ni Ni Ni Ni Ni Ni Ni Ni Ni Ni Ni Ni Ni Ni Ni Ni Ni Ni Ni Ni Ni Ni Ni Ni O O O O O O O O O O O O O O O O O O O O O O O O O O O O O O O O O O O O O O O O Ni Ni Si Si Si Si Si Si Si Si Si Si Si Si Si Si Si Si Si Si Si Si Si Si Si Si Si Si Si Si Si Si Si Si Si Si Si Si Si Si Si Si Si Si Si Si Si Si Si Si Si Si Si Si Si Si Si Si Si Si Si Si Si Si Si Si Si Si Si Si Si Si Si Si Si Si Si", "lowest_form_A": [[-1.74, 1.22, 26.25], [-3.65, 4.5, 26.31], [2.08, 1.29, 26.14], [0.28, 4.61, 26.12], [-1.82, 7.69, 25.91], [4.02, 4.52, 26.15], [2.06, 7.89, 26.2], [3.27, 1.29, 23.21], [-1.68, 4.64, 23.58], [7.64, 2.52, 23.68], [2.84, 5.8, 23.77], [3.87, 3.5, 24.17], [0.03, 6.48, 23.38], [-0.31, 2.35, 23.74], [-5.04, 5.41, 23.82], [0.15, 2.38, 25.32], [-0.93, 5.78, 24.53], [3.78, 1.88, 24.68], [2.15, 5.79, 25.29], [0.15, 8.96, 25.32], [5.96, 5.67, 25.54], [-5.51, 5.62, 25.4], [-1.65, 3.48, 26.82], [-3.66, 6.7, 26.82], [2.12, 3.44, 26.84], [0.16, 6.78, 26.8], [5.87, 3.31, 26.74], [3.95, 6.72, 26.77], [0.19, 0.18, 26.76], [-4.75, 6.44, 22.61], [-1.24, 3.28, 22.79], [-0.02, 7.9, 22.6], [3.39, 4.51, 22.95], [0.42, 0.52, 1.7], [-1.45, 3.82, 1.72], [-3.39, 7.13, 1.72], [2.33, 3.81, 1.73], [0.4, 7.12, 1.68], [6.14, 3.76, 1.64], [4.24, 7.06, 1.63], [-5.28, 6.0, 4.72], [0.43, 2.75, 4.77], [-1.45, 6.05, 4.78], [4.27, 2.75, 4.78], [2.35, 6.05, 4.76], [0.44, 9.33, 4.76], [6.15, 6.02, 4.75], [-3.24, 5.01, 7.77], [2.35, 1.61, 7.68], [0.54, 4.97, 7.86], [-1.44, 8.26, 7.89], [4.25, 4.88, 7.83], [2.31, 8.31, 7.83], [-1.45, 1.66, 7.83], [-1.39, 3.79, 10.74], [-3.18, 7.03, 10.89], [2.4, 1.76, 10.13], [0.55, 7.28, 10.92], [6.02, 3.97, 10.87], [4.42, 7.67, 11.5], [0.42, 0.48, 10.89], [4.41, 1.5, 14.53], [0.6, 5.04, 14.52], [-0.31, 0.34, 14.7], [4.88, 6.24, 14.56], [2.15, 2.82, 14.54], [-1.87, 5.82, 14.96], [6.62, 4.2, 14.68], [2.91, 7.93, 14.54], [-4.06, 6.34, 16.23], [0.14, 3.05, 16.24], [0.67, 8.17, 15.98], [4.95, 4.62, 16.62], [2.29, 4.65, 16.45], [-1.84, 7.75, 16.74], [-2.53, 3.0, 16.23], [-6.61, 5.98, 16.79], [2.53, 0.55, 18.53], [-1.15, 4.44, 18.03], [7.27, 2.72, 18.18], [3.54, 5.6, 18.59], [3.49, 3.0, 18.08], [0.19, 6.74, 18.08], [-1.24, 1.84, 18.2], [-4.72, 4.56, 18.0], [4.25, 1.62, 20.15], [0.81, 4.99, 19.83], [-0.38, 0.11, 19.93], [-4.14, 3.27, 20.23], [1.72, 2.53, 19.99], [-1.62, 6.17, 19.88], [6.66, 4.3, 20.19], [3.07, 7.83, 19.91], [-3.47, 6.08, 21.68], [-0.36, 3.46, 21.44], [1.27, 8.06, 21.67], [4.64, 4.73, 21.96], [2.15, 4.03, 22.05], [-1.42, 7.94, 21.8], [-2.61, 2.57, 22.32], [-6.1, 6.45, 21.71], [2.39, 4.15, 10.94], [4.31, 7.19, 8.9], [2.32, 1.62, 0.86], [0.44, 4.91, 0.85], [-1.52, 8.16, 0.72], [4.22, 4.84, 0.84], [2.31, 8.21, 0.9], [-1.48, 1.62, 0.93], [-3.35, 4.94, 0.96], [0.44, 2.71, 2.44], [-1.47, 6.03, 2.44], [4.24, 2.72, 2.44], [2.32, 6.02, 2.41], [0.42, 9.3, 2.42], [6.15, 5.98, 2.41], [-5.3, 5.99, 2.39], [-3.36, 7.14, 4.01], [2.35, 3.84, 4.02], [0.44, 7.14, 3.99], [6.15, 3.82, 3.97], [4.25, 7.11, 3.96], [0.43, 0.54, 4.01], [-1.46, 3.85, 4.02], [2.35, 1.61, 5.48], [0.48, 4.96, 5.57], [-1.45, 8.24, 5.57], [4.24, 4.95, 5.55], [2.35, 8.24, 5.55], [-1.47, 1.65, 5.55], [-3.37, 4.93, 5.51], [-1.39, 6.09, 7.13], [4.27, 2.73, 7.11], [2.46, 6.11, 7.19], [0.45, 9.37, 7.12], [6.08, 6.1, 7.18], [-5.24, 5.94, 7.15], [0.47, 2.76, 7.1], [-3.42, 7.19, 8.67], [2.4, 3.73, 8.7], [0.48, 7.19, 8.66], [6.15, 3.86, 8.62], [4.09, 2.68, 11.51], [0.55, 0.6, 8.67], [-1.4, 3.88, 8.53], [0.46, 5.06, 10.22], [-1.41, 8.32, 10.32], [4.24, 5.27, 10.18], [2.56, 8.2, 10.19], [-1.46, 1.58, 10.15], [-3.34, 4.9, 10.1], [-1.3, 6.06, 11.68], [3.15, 1.94, 13.58], [2.4, 6.21, 11.82], [8.0, 2.88, 11.72], [6.22, 6.17, 11.66], [3.9, 7.09, 13.57], [0.61, 2.74, 11.41], [1.3, 3.87, 15.44], [-2.73, 7.01, 15.62], [5.86, 5.36, 15.52], [2.03, 8.89, 15.5], [-5.11, 6.01, 17.4], [-1.2, 3.08, 17.17], [-0.33, 8.01, 17.24], [3.56, 4.47, 17.44], [3.0, 1.94, 19.2], [-0.44, 5.56, 18.98], [7.83, 3.9, 19.13], [4.2, 6.95, 19.19], [1.11, 3.75, 20.85], [-2.47, 7.09, 20.89], [5.91, 5.36, 21.17], [2.33, 8.93, 20.82], [-0.9, 5.14, 13.86], [7.97, 4.11, 13.74], [-5.19, 6.81, 11.99], [-1.24, 3.02, 12.98]], "top_of_the_easiest_route_A": [[-1.74, 1.22, 26.25], [-3.65, 4.5, 26.31], [2.08, 1.29, 26.14], [0.28, 4.61, 26.12], [-1.82, 7.69, 25.91], [4.02, 4.52, 26.15], [2.06, 7.89, 26.2], [3.27, 1.29, 23.21], [-1.68, 4.64, 23.58], [7.64, 2.52, 23.68], [2.84, 5.8, 23.77], [3.87, 3.5, 24.17], [0.03, 6.48, 23.38], [-0.31, 2.35, 23.74], [-5.04, 5.41, 23.82], [0.15, 2.38, 25.32], [-0.93, 5.78, 24.53], [3.78, 1.88, 24.68], [2.15, 5.79, 25.29], [0.15, 8.96, 25.32], [5.96, 5.67, 25.54], [-5.51, 5.62, 25.4], [-1.65, 3.48, 26.82], [-3.66, 6.7, 26.82], [2.12, 3.44, 26.84], [0.16, 6.78, 26.8], [5.87, 3.31, 26.74], [3.95, 6.72, 26.77], [0.19, 0.18, 26.76], [-4.75, 6.44, 22.61], [-1.24, 3.28, 22.79], [-0.02, 7.9, 22.6], [3.39, 4.51, 22.95], [0.39, 0.48, 1.71], [-1.47, 3.78, 1.72], [-3.42, 7.09, 1.72], [2.3, 3.77, 1.73], [0.36, 7.08, 1.68], [6.1, 3.72, 1.64], [4.21, 7.03, 1.63], [-5.32, 5.93, 4.74], [0.38, 2.67, 4.8], [-1.51, 5.98, 4.78], [4.21, 2.66, 4.77], [2.29, 5.97, 4.73], [0.38, 9.27, 4.75], [6.1, 5.96, 4.73], [-3.31, 4.9, 7.8], [2.28, 1.5, 7.74], [0.43, 4.88, 7.81], [-1.5, 8.16, 7.9], [4.2, 4.77, 7.74], [2.21, 8.17, 7.78], [-1.56, 1.56, 7.82], [-1.52, 3.71, 10.78], [-3.35, 6.93, 10.94], [2.29, 3.9, 10.78], [0.44, 7.16, 10.92], [5.91, 3.81, 10.86], [4.27, 7.08, 11.45], [0.27, 0.24, 10.8], [4.71, 1.96, 14.62], [0.56, 5.0, 14.52], [-0.13, 0.1, 14.54], [5.26, 6.57, 14.79], [2.31, 2.96, 14.62], [-1.76, 6.13, 14.87], [6.89, 4.28, 14.88], [2.88, 7.54, 14.45], [-3.91, 6.62, 16.16], [0.28, 3.03, 16.3], [0.81, 8.1, 16.03], [4.99, 4.67, 16.56], [2.32, 4.8, 16.49], [-1.69, 7.89, 16.83], [-2.37, 3.04, 16.5], [-6.36, 5.81, 16.58], [2.43, 0.83, 18.28], [-0.85, 4.68, 17.93], [7.48, 3.04, 18.03], [3.68, 5.9, 18.45], [3.56, 3.25, 18.21], [0.28, 7.05, 18.36], [-1.0, 2.11, 18.49], [-4.46, 4.88, 18.12], [4.24, 1.55, 20.06], [0.9, 5.08, 19.92], [-0.48, 0.2, 20.12], [-4.19, 3.42, 20.33], [1.74, 2.58, 20.01], [-1.59, 6.12, 19.94], [6.58, 4.44, 20.09], [3.07, 8.03, 19.81], [-3.47, 6.09, 21.68], [-0.36, 3.49, 21.44], [1.29, 8.02, 21.68], [4.62, 4.76, 21.93], [2.13, 4.0, 22.1], [-1.42, 7.96, 21.78], [-2.6, 2.57, 22.31], [-6.12, 6.47, 21.74], [4.03, 4.77, 12.45], [4.22, 7.06, 8.82], [2.29, 1.58, 0.86], [0.42, 4.88, 0.85], [-1.55, 8.13, 0.72], [4.19, 4.81, 0.85], [2.28, 8.18, 0.9], [-1.51, 1.58, 0.93], [-3.38, 4.9, 0.96], [0.41, 2.67, 2.45], [-1.51, 5.98, 2.44], [4.2, 2.67, 2.44], [2.28, 5.98, 2.4], [0.39, 9.26, 2.42], [6.12, 5.94, 2.4], [-5.33, 5.95, 2.4], [-3.42, 7.07, 4.01], [2.3, 3.75, 4.02], [0.39, 7.07, 3.99], [6.1, 3.76, 3.96], [4.2, 7.05, 3.97], [0.38, 0.47, 4.02], [-1.5, 3.78, 4.02], [2.3, 1.53, 5.51], [0.41, 4.89, 5.54], [-1.51, 8.17, 5.57], [4.2, 4.88, 5.49], [2.29, 8.16, 5.52], [-1.54, 1.58, 5.54], [-3.41, 4.86, 5.53], [-1.48, 6.0, 7.12], [4.19, 2.6, 7.12], [2.37, 5.99, 7.15], [0.37, 9.27, 7.1], [6.02, 6.02, 7.15], [-5.32, 5.84, 7.21], [0.4, 2.64, 7.13], [-3.45, 7.06, 8.68], [2.31, 3.68, 8.57], [0.4, 7.05, 8.65], [6.08, 3.77, 8.62], [3.98, 2.54, 11.49], [0.4, 0.46, 8.59], [-1.47, 3.75, 8.57], [0.35, 4.89, 10.18], [-1.54, 8.17, 10.29], [4.15, 5.08, 10.04], [2.49, 7.99, 10.12], [-1.56, 1.49, 10.2], [-3.52, 4.73, 10.16], [-1.4, 5.9, 11.66], [3.76, 3.05, 13.86], [2.17, 5.96, 11.71], [7.84, 2.78, 11.77], [6.19, 5.9, 11.81], [4.05, 6.66, 13.69], [1.4, 2.0, 11.22], [1.35, 3.95, 15.49], [-2.57, 7.31, 15.61], [6.08, 5.46, 15.66], [2.18, 8.67, 15.39], [-4.96, 6.18, 17.29], [-0.99, 3.2, 17.31], [-0.17, 8.19, 17.31], [3.63, 4.66, 17.44], [3.01, 2.06, 19.15], [-0.31, 5.72, 19.05], [7.89, 4.09, 19.18], [4.3, 7.2, 19.18], [1.12, 3.78, 20.88], [-2.46, 7.09, 20.88], [5.87, 5.44, 21.16], [2.31, 8.97, 20.86], [-0.95, 5.16, 13.87], [8.11, 4.07, 13.77], [-5.35, 6.04, 11.53], [-1.36, 3.01, 12.98]]}, "notes_on_the_results": {"doubts": ["For the Si vacancy, at the interface: in its lowest form the two sides have sheared by 0.4 Å, which one defect couldn't do to a wide interface, so its energy depends on the cell's coverage."]}, "run_times": ["search for forms and paths on the learned potential PET-MAD (178 atoms): 14,394 s on 16 vCPUs (AMD EPYC).", "r²SCAN relaxations of forms, paths and saddles in the DFT code, 35 runs (95 to 178 atoms): 146 to 6,239 s each on 8 vCPUs (AMD EPYC, AMD EPYC 9755, Intel Xeon, Intel Xeon 6975P-C).", "search for forms and paths on the learned potential PET-MAD, 11 runs (95 to 178 atoms): 4 to 1,782 s each on 8 vCPUs (AMD EPYC).", "r²SCAN single point, with a search for lower electronic states, in the DFT code, 17 runs (178 atoms): 44 to 69 s each on one H100.", "PBEsol stresses of the perfect crystal, for its lattice, in the DFT code (3 atoms): 6 s on 16 vCPUs (AMD EPYC).", "PBEsol single point, with a search for lower electronic states, in the DFT code, 3 runs (178 atoms): 23 to 32 s each on one H100.", "RPBE stresses of the perfect crystal, for its lattice, in the DFT code (3 atoms): 6 s on 16 vCPUs (AMD EPYC).", "RPBE single point, with a search for lower electronic states, in the DFT code, 3 runs (178 atoms): 28 to 33 s each on one H100.", "r²SCAN single point, with a search for lower electronic states, in the DFT code (179 atoms): 611 s on 16 vCPUs (AMD EPYC).", "PBEsol single point, with a search for lower electronic states, in the DFT code (179 atoms): 1,448 s on 16 vCPUs (Intel Xeon).", "RPBE single point, with a search for lower electronic states, in the DFT code (179 atoms): 402 s on 16 vCPUs (Intel Xeon).", "r²SCAN single point, with a search for lower electronic states, in the DFT code, 10 runs (95 to 96 atoms): 517 to 1,139 s each on 8 vCPUs (AMD EPYC, Intel Xeon).", "PBEsol single point, with a search for lower electronic states, in the DFT code, 3 runs (95 to 96 atoms): 292 to 370 s each on 8 vCPUs (AMD EPYC, Intel Xeon).", "RPBE single point, with a search for lower electronic states, in the DFT code, 3 runs (95 to 96 atoms): 305 to 414 s each on 8 vCPUs (AMD EPYC, Intel Xeon)."]}